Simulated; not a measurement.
{"property": "how strain changes a point defect's energies", "host": "zinc-blende GaAs", "formula": "GaAs", "defect": "Be on a site of Ga paired with Sn on a site of Ga", "symbol": "Be_Ga–Sn_Ga", "method": "Plane-wave PAW DFT, in a supercell of 256 sites with one k-point away from Γ, Gaussian smearing of 0.01 eV and no symmetry, at 0 K and without vibrations, dispersion or spin–orbit coupling. Each charge starts from its own lowest site, structure and spin, which a search of many sites, rebonded shapes and random moves had found in r²SCAN and HSE06, without strain and with an older build. HSE06 relaxed the atoms to 0.005 eV/Å without strain, and to 0.01 at each strain of the series. DD-r²SCAN and r²SCAN each moved the atoms again, without strain. Each method has its own lattice and elastic constants, and its cutoff's middle is 390 eV in HSE06, 450 eV in DD-r²SCAN and 450 eV in r²SCAN. DD-r²SCAN is a dielectric-dependent global hybrid on r²SCAN, whose 8.6% of exact exchange is the inverse of r²SCAN's optical permittivity. G₀W₀ gives only the slope of the host's gap, on r²SCAN's orbitals and lattice and among 6×6×6 k-points, and warned that its gap or screening isn't converged. Each relaxed cell was searched for lower electronic states. A strained one starts from the unstrained structure and magnetic order, so another form may come lower under strain. Dipoles come from the stress less the perfect supercell's, averaged over the defect's own symmetry.", "known_error": "Against measurements, and as a share of their mean size, HSE06 missed the volumes of 12 dopants in Si, Ge, GaAs and diamond by 20% on average, the pressure shifts of 16 levels in Si, Ge, GaAs and InP by 19%, and the traceless dipoles of 6 defects in Si and diamond by 26%, with every clear sign right. Most of those levels' shifts are largely the band's own. No other host was checked, and so no oxide or nitride.", "definitions": "Strain and stress are positive in tension. The conventional cell's a lies along x and its b in the plane of x and y, and tensors are listed as xx, yy, zz, yz, xz and xy. The elastic dipole is minus the formation energy's slope in the strain, with the atoms' chemical potentials fixed. The relaxation volume is that energy's slope in the pressure, where 1 Å³ is 6.24 meV/GPa. It's the crystal's change of volume at a fixed number of sites. An atom's listed neighbours are only its nearest, and may leave out bonds that are over about a tenth longer. Under biaxial strain the crystal is a film on the named plane with a free face, and under uniaxial stress a bar along the named direction with free sides, both by linear elasticity. Slopes are for the printed orientation under each equivalent plane or direction. The series takes at each sign the one that lowers the energy most, as if the defect could turn.", "notes": [], "host_crystal": {"space_group": "F-43m", "a_b_c_Å": {"HSE06": [5.684, 5.684, 5.684], "DD-r²SCAN": [5.658, 5.658, 5.658], "r²SCAN": [5.668, 5.668, 5.668]}, "volume_per_atom_Å3": {"HSE06": 22.95, "DD-r²SCAN": 22.64, "r²SCAN": 22.76}, "bulk_modulus_GPa": {"HSE06": 72, "DD-r²SCAN": 75, "r²SCAN": 72}, "elastic_constants_in_HSE06_GPa": {"C11": 117, "C12": 50, "C44": 60}, "band_gap_eV": {"HSE06": 1.28, "DD-r²SCAN": 1.4, "r²SCAN": 0.96}, "gap_under_pressure_meV_per_GPa": {"HSE06": 117.0, "DD-r²SCAN": 113.9, "r²SCAN": 110.7, "G₀W₀": 123.9}}, "states": [{"charge": 0, "net_spin_μB": 0, "structure_in_HSE06": {"point_group_within_0.04_Å": "m", "in_words": "One Sn has 4 As at 2.59 to 2.61 Å, and lies on a site of Ga, which in the perfect crystal has 4 neighbours at a mean 2.46 Å. One Be has 4 As at 2.28 to 2.30 Å, and lies on a site of Ga, which in the perfect crystal has 4 neighbours at a mean 2.46 Å.", "nearest_atoms_Å": ["Sn -1.41 -1.42 -0.02", "Be 1.41 1.42 0.02", "As 2.72 2.72 -1.33", "As 2.72 0.07 1.32", "As 0.07 2.72 1.32", "As 0.14 0.14 -1.41", "As 0.04 -2.94 1.50", "As -2.94 0.04 1.50", "As -2.94 -2.94 -1.49"]}, "Bader_charges_and_volumes_in_HSE06": "Sn +0.85 e and 23.9 Å³; Be +1.55 e and 2.9 Å³; the perfect host's As -0.82 e and 29.4 Å³; the perfect host's Ga +0.82 e and 16.5 Å³", "elastic_dipole_eV": {"HSE06": [-1.2, -1.2, -1.1, 0.0, 0.0, 0.0], "DD-r²SCAN": [-0.7, -0.7, -0.6, 0.0, 0.0, 0.0], "r²SCAN": [-0.6, -0.6, -0.5, 0.0, 0.0, 0.0]}, "relaxation_volume_Å3": {"HSE06": -2.6, "DD-r²SCAN": -1.4, "r²SCAN": -1.3}, "slopes_of_the_formation_energy": {"meV_per_%_of_biaxial_strain": {"(0 0 1)": {"HSE06": 15, "DD-r²SCAN": 8, "r²SCAN": 8}, "(0 1 0), (1 0 0)": {"HSE06": 13, "DD-r²SCAN": 7, "r²SCAN": 6}}, "meV_per_%_of_strain_under_uniaxial_stress": {"[1 1 0], [1 -1 0], [1 0 -1], [0 1 1], [0 1 -1], [1 0 1]": {"HSE06": 7, "DD-r²SCAN": 4, "r²SCAN": 3}}}}], "agreement_of_the_methods": "Each of the defect's volumes and slopes has 3 methods. Of the 3 that aren't close to zero, they agree on every sign, and their range is a median 49% of the largest size.", "series_in_HSE06": {"hydrostatic_pressure": {"volume_change_%": [-1.5, 0.0, 1.5], "pressure_GPa": [1.12, 0.0, -1.04], "band_gap_eV": [1.413, 1.285, 1.158], "charge_0": {"change_in_formation_energy_meV": [-19, 0, 17], "mean_distance_from_Sn_to_its_4_nearest_As_Å": [2.591, 2.601, 2.612], "mean_distance_from_Be_to_its_4_nearest_As_Å": [2.274, 2.289, 2.305]}}, "biaxial_strain_on_(0 0 1)_unless_another_is_named": {"strain_%": [-2.0, -1.0, 0.0, 1.0, 2.0], "stress_GPa": [-2.67, -1.29, 0.0, 1.2, 2.32], "volume_change_per_unit_strain": 1.15, "band_gap_eV": [1.392, 1.342, 1.285, 1.114, 0.947], "charge_0": {"plane": ["(0 0 1)", "(0 0 1)", null, "(0 1 0)", "(0 1 0)"], "change_in_formation_energy_meV": [-33, -16, 0, 12, 23], "mean_distance_from_Sn_to_its_4_nearest_As_Å": [2.585, 2.593, 2.601, 2.61, 2.618], "mean_distance_from_Be_to_its_4_nearest_As_Å": [2.267, 2.278, 2.289, 2.301, 2.313]}}, "uniaxial_stress_along_[1 1 0]_unless_another_is_named": {"strain_%": [-1.0, 0.0, 1.0], "stress_GPa": [-1.25, 0.0, 1.19], "volume_change_per_unit_strain": 0.56, "band_gap_eV": [1.27, 1.285, 1.2], "charge_0": {"direction": ["[1 -1 0]", null, "[1 0 -1]"], "change_in_formation_energy_meV": [-8, 0, 6], "mean_distance_from_Sn_to_its_4_nearest_As_Å": [2.598, 2.601, 2.606], "mean_distance_from_Be_to_its_4_nearest_As_Å": [2.284, 2.289, 2.295]}}}, "run_times": ["HSE06 relaxation and search for lower states of the perfect supercell, in the DFT code (256 atoms): 90 s on one H200.", "HSE06 relaxation and search for lower states, in the DFT code (256 atoms): 89 s on one H100.", "HSE06 relaxations and searches for lower states under strain of the perfect supercell, in the DFT code, 5 runs (256 atoms): 169 to 315 s each on one H200.", "HSE06 relaxations and searches for lower states under strain, in the DFT code (256 atoms): 648 s on one H100.", "DD-r²SCAN relaxation and search for lower states of the perfect supercell, in the DFT code (256 atoms): 122 s on one H200.", "DD-r²SCAN relaxation and search for lower states, in the DFT code (256 atoms): 116 s on one H100.", "r²SCAN relaxation and search for lower states of the perfect supercell, in the DFT code (256 atoms): 281 s on 32 vCPUs (AMD EPYC).", "r²SCAN relaxation and search for lower states, in the DFT code (256 atoms): 543 s on 32 vCPUs (AMD EPYC 9755)."]}